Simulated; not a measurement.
{"property": "segregation of a dopant, solute or vacancy to a planar fault", "host": "Mo", "host_structure": "bcc", "fault": "top of the slip by 1/2[1 -1 1] on (1 1 0)", "guest": "Si on a site of Mo", "series": ["Guests on sites of Mo at the top of the slip by 1/2[1 -1 1] on (1 1 0) in bcc Mo"], "definition": "A segregation energy is that of the cell with the guest at a site, less that with it at the reference, 10.1 Å from the fault's middle. A negative one means that the fault binds the guest. The crystal has slipped by 0.50 of the vector, where its energy is highest, so a negative one lowers the barrier to slip.", "method": "r²SCAN, with plane waves and PAW, in a fixed periodic cell of 120 sites, in which the faults lie 22 Å apart and the guest 8.9 Å from its images. The learned potential PET-MAD, which knows no charge, relaxed 15 starts, with the guest or its neighbours pushed off each site. r²SCAN relaxed every atom, from each ideal site, keeping each start's symmetry, with each atomic plane's centre held sideways. The plane waves faded out smoothly about a cutoff of 450 eV, with Gaussian smearing of 0.2 eV, and energies are taken to zero width. It was relaxed on 4×3×1 k-points, and its energy is on 7×6×2 (generalised). The DFT code's search for lower electronic states ran on each final structure, on the coarser mesh, and included magnetic ones. PBEsol and RPBE repeated the main sites as single points on r²SCAN's structures, at 300 and 300 eV. The structures were scaled by 0.993 for PBEsol and 1.008 for RPBE, which brings the pure host to that functional's own volume. There is no spin–orbit coupling, and no vibration or temperature. Neighbours are listed out to 3.33 Å, or to 1.22 times the nearest one's distance if that is more.", "known_errors": "These segregation energies haven't been checked against measurements. Wider or longer cells, or denser k-meshes, moved the energies of ten substitutional solutes in nonmagnetic elemental metals by 0.005 eV (5%) on average, and at most by 0.02. Larger cells weren't tried in compounds. A search with three times the starts and no symmetry changed one of 13 cases drawn at random, none of them an interstitial, by over 0.01 eV. That was Ni in TiN, by 0.06, which can leave its site in several directions. A metal's expansion is an estimate, corrected by the finer mesh's stress and a guessed stiffness, and can differ by 0.05 Å from its relaxed structure's.", "segregation_energy_on_the_site_nearest_the_fault's_middle_eV": {"r2SCAN": -0.635, "PBEsol": -0.597, "RPBE": -0.591}, "agreement": "The methods agree on the sign. They span 0.044, or 7% of their mean size.", "sites": [{"height_ang": -1.21, "segregation_energy_eV": {"r2SCAN": -0.635, "PBEsol": -0.597, "RPBE": -0.591}, "r2SCAN": {"without_the_guest": {"neighbours_ang": "2 Mo at 2.723, 4 Mo at 2.729, 2 Mo at 2.787, 2 Mo at 3.145, 2 Mo at 3.151", "bader_charge_e": -0.01}, "neighbours_ang": "1 Mo at 2.652, 1 Mo at 2.657, 1 Mo at 2.706, 1 Mo at 2.711, 3 Mo at 2.735, 1 Mo at 2.738, 2 Mo at 3.048, 1 Mo at 3.109, 1 Mo at 3.120", "move_off_the_site_ang": 0.09, "bader_charge_e": -0.58, "segregation_on_the_coarser_mesh_eV": -0.69}}, {"height_ang": -3.44, "segregation_energy_eV": {"r2SCAN": 0.087, "PBEsol": 0.101, "RPBE": 0.092}, "r2SCAN": {"without_the_guest": {"neighbours_ang": "4 Mo at 2.723, 4 Mo at 2.729, 4 Mo at 3.146, 2 Mo at 3.151", "bader_charge_e": 0.0}, "neighbours_ang": "2 Mo at 2.724, 2 Mo at 2.732, 2 Mo at 2.737, 2 Mo at 2.747, 2 Mo at 3.080, 2 Mo at 3.100, 2 Mo at 3.129", "move_off_the_site_ang": 0.01, "bader_charge_e": -0.57, "segregation_on_the_coarser_mesh_eV": 0.043}}, {"height_ang": -5.66, "segregation_energy_eV": {"r2SCAN": 0.019}, "r2SCAN": {"without_the_guest": {"neighbours_ang": "2 Mo at 2.723, 6 Mo at 2.729, 2 Mo at 3.146, 4 Mo at 3.152", "bader_charge_e": 0.0}, "neighbours_ang": "3 Mo at 2.732, 3 Mo at 2.736, 2 Mo at 2.741, 2 Mo at 3.099, 2 Mo at 3.107, 2 Mo at 3.123", "move_off_the_site_ang": 0.0, "bader_charge_e": -0.56, "segregation_on_the_coarser_mesh_eV": -0.002}}, {"height_ang": -7.89, "segregation_energy_eV": {"r2SCAN": -0.02}, "r2SCAN": {"without_the_guest": {"neighbours_ang": "8 Mo at 2.729, 6 Mo at 3.151", "bader_charge_e": 0.0}, "neighbours_ang": "2 Mo at 2.732, 6 Mo at 2.738, 2 Mo at 3.106, 2 Mo at 3.111, 2 Mo at 3.123", "move_off_the_site_ang": 0.0, "bader_charge_e": -0.56, "segregation_on_the_coarser_mesh_eV": -0.031}}, {"height_ang": -10.11, "role": "the reference", "stands_at_eV": 0.0, "r2SCAN": {"without_the_guest": {"neighbours_ang": "8 Mo at 2.729, 6 Mo at 3.151", "bader_charge_e": 0.0}, "neighbours_ang": "3 Mo at 2.733, 5 Mo at 2.739, 2 Mo at 3.106, 2 Mo at 3.109, 2 Mo at 3.124", "move_off_the_site_ang": 0.0, "bader_charge_e": -0.56}}], "change_in_the_fault's_energy_for_each_percent_of_those_sites_mJ_per_m2": {"about": "It's an estimate for dilute guests spread at random, with no segregation. One part sums the energies on the 6 atomic planes of Mo nearest the fault, and is uncertain by about 2.7, from the reference alone. The other is from the fault's own stress, as each per cent changes the lattice by −0.071%, taken as alike along all axes.", "r2SCAN": -25.7, "its_parts": {"from_the_sites": -24.1, "from_the_lattice": -1.6}}, "relaxation_volume_at_the_reference_from_the_cell's_pressure_r2SCAN_ang3": -3.4, "clean_fault_r2SCAN": {"energy_mJ_per_m2": 1555, "expansion_along_the_normal_ang": 0.18, "volume_for_each_site_ang3": 15.77}, "perfect_crystal_r2SCAN": {"space_group": "Im-3m (229)", "unstrained_cell_to_which_the_indices_refer": {"a_ang": 3.151, "b_ang": 3.151, "c_ang": 3.151, "alpha": 90.0, "beta": 90.0, "gamma": 90.0}, "bulk_modulus_at_fixed_shape_and_sites_GPa": 272}, "structures_r2SCAN": {"about": "The atoms are those nearest the guest, in Å from it, with z along the fault's normal.", "cell_ang": [[7.277, -5.145, 0.0], [1.819, 10.291, 0.0], [0.455, -1.286, 22.457]], "at_a_height_of_-1.21_ang": ["Si 0.000 0.000 0.000", "Mo 0.900 1.294 -2.132", "Mo -0.909 -1.301 -2.131", "Mo 2.705 -0.006 0.088", "Mo -2.709 -0.002 0.092", "Mo 1.315 -0.043 2.395", "Mo -0.918 2.573 0.102", "Mo 0.910 -2.579 0.102", "Mo -1.327 0.043 2.395", "Mo 1.797 -1.275 -2.105", "Mo -1.804 1.271 -2.104", "Mo 1.789 2.541 0.095", "Mo -1.800 -2.547 0.095", "Mo 0.465 2.629 2.551", "Mo -0.474 -2.634 2.551", "Mo 2.271 -2.576 2.514", "Mo -2.281 2.575 2.513", "Mo -0.004 -0.003 -4.354", "Mo 3.641 1.283 -2.122", "Mo -0.009 3.862 -2.122", "Mo 0.001 -3.866 -2.121", "Mo -3.650 -1.286 -2.121", "Mo 3.634 -2.576 0.085", "Mo 4.075 0.014 2.507", "Mo 3.175 2.563 2.521", "Mo -3.180 -2.573 2.523", "Mo -0.455 1.276 4.710", "Mo 0.447 -1.280 4.713"], "at_the_reference": ["Si 0.000 0.000 0.000", "Mo 0.911 1.290 -2.228", "Mo -0.915 -1.293 -2.228", "Mo 0.912 1.289 2.233", "Mo -0.915 -1.291 2.235", "Mo 2.738 -0.002 0.003", "Mo -0.916 2.581 0.006", "Mo 0.913 -2.582 0.004", "Mo -2.740 0.000 0.004", "Mo -1.796 1.269 -2.192", "Mo 1.796 -1.272 -2.193", "Mo 1.793 -1.272 2.199", "Mo -1.795 1.270 2.199", "Mo 1.802 2.549 0.005", "Mo -1.803 -2.553 0.005", "Mo -0.001 -0.002 -4.449", "Mo -0.005 3.863 -2.219", "Mo 3.643 1.283 -2.220", "Mo -3.644 -1.285 -2.219", "Mo 3.637 -2.574 0.005", "Mo 0.005 -3.865 -2.220", "Mo -0.002 -0.001 4.459", "Mo 3.644 1.282 2.227", "Mo -0.006 3.863 2.227", "Mo 0.005 -3.866 2.226", "Mo -3.645 -1.285 2.227"]}, "run_times": ["r²SCAN relaxation of the perfect crystal, in the DFT code (1 atoms): 13 s on 8 vCPUs (AMD EPYC).", "r²SCAN single points of the perfect crystal, in the DFT code (10 atoms): 82 s on 8 vCPUs (AMD EPYC).", "r²SCAN relaxations and single points along a slip, in the DFT code (10 atoms): 1,217 s on 16 vCPUs (AMD EPYC).", "a search of a guest's sites and forms on the learned potential PET-MAD (120 atoms): 59 s on 16 vCPUs (AMD EPYC).", "r²SCAN runs of the wide cell without a guest, in the DFT code, 2 runs (120 atoms): 318 to 1,211 s each on 16 vCPUs (AMD EPYC).", "r²SCAN relaxation and single point of a guest at one site, in the DFT code, 5 runs (120 atoms): 1,807 to 3,446 s each on 16 vCPUs (AMD EPYC, Intel Xeon).", "PBEsol search for the perfect crystal's volume, in the DFT code (1 atoms): 5 s on 8 vCPUs (AMD EPYC).", "PBEsol single points on r²SCAN's structures, in the DFT code, 3 runs (120 atoms): 497 to 905 s each on 16 vCPUs (AMD EPYC).", "RPBE search for the perfect crystal's volume, in the DFT code (1 atoms): 6 s on 8 vCPUs (AMD EPYC).", "RPBE single points on r²SCAN's structures, in the DFT code, 3 runs (120 atoms): 575 to 766 s each on 16 vCPUs (AMD EPYC, Intel Xeon)."]}